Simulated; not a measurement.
{"series": "added HX (7.4 per nm², or 9/4 for each (1×1) cell of the unreconstructed face (a tetragonal cell, with twice the cubic one's area)), on bare tetragonal SrTiO₃(001), SrO-ended", "what_changes": "the halogen X", "about": "These values are gathered from the members' own records, and the series may have further members that aren't given here. A pair of members is compared in the methods that have both. The methods disagree on it if two put it in opposite orders, each by more than any stated margin, and it's otherwise too close to tell if one is within that margin. Signs are counted likewise. A percentage is null where the mean size is within the margin. Agreement between methods doesn't show that they're right.", "quantities": [{"quantity": "the mean energy of HX(g) → HX(surface, split or whole), in eV", "methods_and_checks": ["r²SCAN+rVV10, on the lowest structures that a search on learned potentials and DFT's relaxations found. A mean or a change counts from the starting surface. RPBE, rev-vdW-DF2 and HSE06 are single points on the r²SCAN+rVV10 structures and lattice, and of those only rev-vdW-DF2 has dispersion. The cell keeps the untreated lattice, so a modified layer can be strained. Energies have no zero-point, thermal or spin–orbit terms, and none is a barrier. These values haven't been checked against measurements."], "members": [{"member": "F", "note": "Back bonds broken in the cell: 13. Added atoms that lie beneath a neighbour, other than H on N, O or a halogen: 0. Atoms other than H, N, O, S and halogens that lie over 1.2 Å from the starting places that they best match: 1 Sr (up to 1.6 Å; 1 lifted by over 1.5 Å, and at most 1.5). Still whole: 0 of the 9 HF. Formed, and still on the surface: 3 H₂O (3 bonded to an atom of the surface).", "r²SCAN+rVV10": -1.9, "RPBE": -1.51, "rev-vdW-DF2": -1.74, "HSE06": -1.71}, {"member": "Cl", "note": "Back bonds broken in the cell: 21. Added atoms that lie beneath a neighbour, other than H on N, O or a halogen: 7. Atoms other than H, N, O, S and halogens that lie over 1.2 Å from the starting places that they best match: 3 Sr (up to 4.8 Å; 3 lifted by over 1.5 Å, and at most 4.1). Still whole: 0 of the 9 HCl. New bonds among the surface's own atoms: 1 Sr–O. Formed, and still on the surface: 1 H₂O (1 bonded to an atom of the surface).", "r²SCAN+rVV10": -1.94, "RPBE": -1.61, "rev-vdW-DF2": -1.78, "HSE06": -1.84}, {"member": "Br", "note": "Back bonds broken in the cell: 18. Added atoms that lie beneath a neighbour, other than H on N, O or a halogen: 7. Atoms other than H, N, O, S and halogens that lie over 1.2 Å from the starting places that they best match: 3 Sr (up to 4.8 Å; 3 lifted by over 1.5 Å, and at most 4.0). Still whole: 0 of the 9 HBr.", "r²SCAN+rVV10": -2.04, "RPBE": -1.58, "rev-vdW-DF2": -1.83, "HSE06": -1.89}], "agreement": {"margin": 0.03, "all methods": {"on_each_member's_sign": {"agree": 3, "disagree": 0}, "on_each_pair's_order": {"agree": 2, "disagree": 0, "too_close_to_tell": 1}}, "RPBE against r²SCAN+rVV10": {"on_each_member's_sign": {"agree": 3, "disagree": 0}, "on_each_pair's_order": {"agree": 2, "disagree": 0, "too_close_to_tell": 1}, "mean_difference": 0.393, "mean_absolute_difference_as_percent_of_the_mean_size": 20.1, "mean_absolute_difference_in_changes_between_members_as_percent_of_their_mean_size": 92.9}, "rev-vdW-DF2 against r²SCAN+rVV10": {"on_each_member's_sign": {"agree": 3, "disagree": 0}, "on_each_pair's_order": {"agree": 3, "disagree": 0}, "mean_difference": 0.177, "mean_absolute_difference_as_percent_of_the_mean_size": 9.0, "mean_absolute_difference_in_changes_between_members_as_percent_of_their_mean_size": 35.7}, "HSE06 against r²SCAN+rVV10": {"on_each_member's_sign": {"agree": 3, "disagree": 0}, "on_each_pair's_order": {"agree": 3, "disagree": 0}, "mean_difference": 0.147, "mean_absolute_difference_as_percent_of_the_mean_size": 7.5, "mean_absolute_difference_in_changes_between_members_as_percent_of_their_mean_size": 64.3}}}, {"quantity": "the rise of the vacuum level over the slab's inside, in eV", "methods_and_checks": ["r²SCAN+rVV10, on the lowest structures that a search on learned potentials and DFT's relaxations found. A mean or a change counts from the starting surface. RPBE, rev-vdW-DF2 and HSE06 are single points on the r²SCAN+rVV10 structures and lattice, and of those only rev-vdW-DF2 has dispersion. The cell keeps the untreated lattice, so a modified layer can be strained. Energies have no zero-point, thermal or spin–orbit terms, and none is a barrier. These values haven't been checked against measurements. A rebuilt layer's shift of levels depends on the structure that its search ended in, which all the methods share. In 76 such layers a second search moved it by a mean 22% (0.24 eV) in r²SCAN+rVV10, and by up to 2 eV, with a change of sign. It moved 78 plain overlayers' shifts by a mean 4%, and seven of those by 0.05 to 0.5 eV."], "members": [{"member": "F", "r²SCAN+rVV10": 2.58, "RPBE": 2.5, "rev-vdW-DF2": 2.42, "HSE06": 2.65}, {"member": "Cl", "r²SCAN+rVV10": 2.91, "RPBE": 2.89, "rev-vdW-DF2": 2.77, "HSE06": 2.96}, {"member": "Br", "r²SCAN+rVV10": 3.86, "RPBE": 3.8, "rev-vdW-DF2": 3.65, "HSE06": 3.94}], "agreement": {"margin": 0.03, "all methods": {"on_each_member's_sign": {"agree": 3, "disagree": 0}, "on_each_pair's_order": {"agree": 3, "disagree": 0}}, "RPBE against r²SCAN+rVV10": {"on_each_member's_sign": {"agree": 3, "disagree": 0}, "on_each_pair's_order": {"agree": 3, "disagree": 0}, "mean_difference": -0.0533, "mean_absolute_difference_as_percent_of_the_mean_size": 1.7, "mean_absolute_difference_in_changes_between_members_as_percent_of_their_mean_size": 4.7}, "rev-vdW-DF2 against r²SCAN+rVV10": {"on_each_member's_sign": {"agree": 3, "disagree": 0}, "on_each_pair's_order": {"agree": 3, "disagree": 0}, "mean_difference": -0.17, "mean_absolute_difference_as_percent_of_the_mean_size": 5.5, "mean_absolute_difference_in_changes_between_members_as_percent_of_their_mean_size": 5.5}, "HSE06 against r²SCAN+rVV10": {"on_each_member's_sign": {"agree": 3, "disagree": 0}, "on_each_pair's_order": {"agree": 3, "disagree": 0}, "mean_difference": 0.0667, "mean_absolute_difference_as_percent_of_the_mean_size": 2.1, "mean_absolute_difference_in_changes_between_members_as_percent_of_their_mean_size": 2.3}}}, {"quantity": "the energy to take off SrX₂(g), in eV", "methods_and_checks": ["r²SCAN+rVV10. Each value is one local removal from the lowest structure that a search found, with ligands from within 5 Å. What stays behind was only relaxed, so a value is an upper bound, and can jump by several eV between members with the atom that was within reach and how well its hole heals. All the methods share those structures, so their agreement doesn't make such a jump a trend in etching. None has been checked against a measurement. RPBE, rev-vdW-DF2 and HSE06 are single points on the r²SCAN+rVV10 structures and lattice, and of those only rev-vdW-DF2 has dispersion. The cell keeps the untreated lattice, so a modified layer can be strained. Energies have no zero-point, thermal or spin–orbit terms, and none is a barrier."], "members": [{"member": "F", "note": "Bonds cut: 3 Sr–O and 2 Sr–F. It had 2 of its 2 ligands already.", "r²SCAN+rVV10": 4.54, "RPBE": 2.9, "rev-vdW-DF2": 4.1, "HSE06": 3.75}, {"member": "Cl", "note": "Bonds cut: 4 Sr–Cl, 1 Sr–O and 1 Sr–H. It had 2 of its 2 ligands already.", "r²SCAN+rVV10": 3.73, "RPBE": 2.57, "rev-vdW-DF2": 3.52, "HSE06": 3.11}, {"member": "Br", "note": "Bonds cut: 5 Sr–Br. It had 2 of its 2 ligands already.", "r²SCAN+rVV10": 3.53, "RPBE": 2.34, "rev-vdW-DF2": 3.29, "HSE06": 2.88}], "agreement": {"margin": 0.03, "all methods": {"on_each_member's_sign": {"agree": 3, "disagree": 0}, "on_each_pair's_order": {"agree": 3, "disagree": 0}}, "RPBE against r²SCAN+rVV10": {"on_each_member's_sign": {"agree": 3, "disagree": 0}, "on_each_pair's_order": {"agree": 3, "disagree": 0}, "mean_difference": -1.33, "mean_absolute_difference_as_percent_of_the_mean_size": 33.8, "mean_absolute_difference_in_changes_between_members_as_percent_of_their_mean_size": 47.5}, "rev-vdW-DF2 against r²SCAN+rVV10": {"on_each_member's_sign": {"agree": 3, "disagree": 0}, "on_each_pair's_order": {"agree": 3, "disagree": 0}, "mean_difference": -0.297, "mean_absolute_difference_as_percent_of_the_mean_size": 7.5, "mean_absolute_difference_in_changes_between_members_as_percent_of_their_mean_size": 22.8}, "HSE06 against r²SCAN+rVV10": {"on_each_member's_sign": {"agree": 3, "disagree": 0}, "on_each_pair's_order": {"agree": 3, "disagree": 0}, "mean_difference": -0.687, "mean_absolute_difference_as_percent_of_the_mean_size": 17.5, "mean_absolute_difference_in_changes_between_members_as_percent_of_their_mean_size": 16.8}}}, {"quantity": "the energy to take off H₂O(g), in eV", "methods_and_checks": ["r²SCAN+rVV10. Each value is one local removal from the lowest structure that a search found, with ligands from within 5 Å. What stays behind was only relaxed, so a value is an upper bound, and can jump by several eV between members with the atom that was within reach and how well its hole heals. All the methods share those structures, so their agreement doesn't make such a jump a trend in etching. None has been checked against a measurement. RPBE, rev-vdW-DF2 and HSE06 are single points on the r²SCAN+rVV10 structures and lattice, and of those only rev-vdW-DF2 has dispersion. The cell keeps the untreated lattice, so a modified layer can be strained. Energies have no zero-point, thermal or spin–orbit terms, and none is a barrier."], "members": [{"member": "F", "note": "Bonds cut: 2 Sr–O. It had 2 of its 2 ligands already.", "r²SCAN+rVV10": 1.12, "RPBE": 0.45, "rev-vdW-DF2": 0.97, "HSE06": 0.79}, {"member": "Cl", "note": "Bonds cut: 1 Sr–O. It had 2 of its 2 ligands already.", "r²SCAN+rVV10": 1.08, "RPBE": 0.68, "rev-vdW-DF2": 1.0, "HSE06": 0.86}, {"member": "Br", "note": "Bonds cut: 1 Ti–O, 2 Sr–O and 1 O–H. It had 1 of its 2 ligands, and took 1 from other atoms. With the rest in its lowest known form it would be 1.37 eV in r²SCAN+rVV10.", "r²SCAN+rVV10": 1.52, "RPBE": 0.5, "rev-vdW-DF2": 1.3, "HSE06": 1.06}], "agreement": {"margin": 0.03, "all methods": {"on_each_member's_sign": {"agree": 3, "disagree": 0}, "on_each_pair's_order": {"agree": 1, "disagree": 2}}, "RPBE against r²SCAN+rVV10": {"on_each_member's_sign": {"agree": 3, "disagree": 0}, "on_each_pair's_order": {"agree": 1, "disagree": 2}, "mean_difference": -0.697, "mean_absolute_difference_as_percent_of_the_mean_size": 56.2, "mean_absolute_difference_in_changes_between_members_as_percent_of_their_mean_size": 140.9}, "rev-vdW-DF2 against r²SCAN+rVV10": {"on_each_member's_sign": {"agree": 3, "disagree": 0}, "on_each_pair's_order": {"agree": 2, "disagree": 0, "too_close_to_tell": 1}, "mean_difference": -0.15, "mean_absolute_difference_as_percent_of_the_mean_size": 12.1, "mean_absolute_difference_in_changes_between_members_as_percent_of_their_mean_size": 31.8}, "HSE06 against r²SCAN+rVV10": {"on_each_member's_sign": {"agree": 3, "disagree": 0}, "on_each_pair's_order": {"agree": 2, "disagree": 1}, "mean_difference": -0.337, "mean_absolute_difference_as_percent_of_the_mean_size": 27.2, "mean_absolute_difference_in_changes_between_members_as_percent_of_their_mean_size": 54.5}}}]}